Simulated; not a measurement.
{"property": "how strain changes a point defect's energies", "host": "β-Ga2O3", "formula": "Ga2O3", "defect": "S on a site of O paired with an interstitial Ga", "symbol": "S_O–Ga_i", "method": "Plane-wave PAW DFT, in a supercell of 170 sites with one k-point away from Γ, Gaussian smearing of 0.01 eV and no symmetry, at 0 K and without vibrations, dispersion or spin–orbit coupling. Each charge starts from its own lowest site, structure and spin, which a search of many sites, rebonded shapes and random moves had found in r²SCAN and HSE06, without strain and with an older build. HSE06 relaxed the atoms to 0.005 eV/Å without strain, and to 0.01 at each strain of the series. DD-r²SCAN and r²SCAN each moved the atoms again, without strain. Each method has its own lattice and elastic constants, and its cutoff's middle is 510 eV in HSE06, 570 eV in DD-r²SCAN and 570 eV in r²SCAN. DD-r²SCAN is a dielectric-dependent global hybrid on r²SCAN, whose 26.5% of exact exchange is the inverse of r²SCAN's optical permittivity. G₀W₀ gives only the slope of the host's gap, on r²SCAN's orbitals and lattice and among 4×2×2 k-points, and warned that its gap or screening isn't converged. Each relaxed cell was searched for lower electronic states. A strained one starts from the unstrained structure and magnetic order, so another form may come lower under strain. Dipoles come from the stress less the perfect supercell's, averaged over the defect's own symmetry. Charged formation energies have Kumagai and Oba's correction, with r²SCAN's static permittivity and its slope in the strain. Their dipoles take the band edge's own slope, in place of the program's estimated offset.", "known_error": "Against measurements, and as a share of their mean size, HSE06 missed the volumes of 12 dopants in Si, Ge, GaAs and diamond by 20% on average, the pressure shifts of 16 levels in Si, Ge, GaAs and InP by 19%, and the traceless dipoles of 6 defects in Si and diamond by 26%, with every clear sign right. Most of those levels' shifts are largely the band's own. No other host was checked, and so no oxide or nitride.", "definitions": "Strain and stress are positive in tension. The conventional cell's a lies along x and its b in the plane of x and y, and tensors are listed as xx, yy, zz, yz, xz and xy. The elastic dipole is minus the formation energy's slope in the strain, with the atoms' chemical potentials fixed. The relaxation volume is that energy's slope in the pressure, where 1 Å³ is 6.24 meV/GPa. It's the crystal's change of volume at a fixed number of sites. An atom's listed neighbours are only its nearest, and may leave out bonds that are over about a tenth longer. A charged defect's values depend on where its electrons go, and have the Fermi level tied to the valence band's top unless they name the conduction band. Where a strain splits either edge, dipoles and slopes take its mean, while the series takes the highest valence state and the lowest conduction one. Under biaxial strain the crystal is a film on the named plane with a free face, and under uniaxial stress a bar along the named direction with free sides, both by linear elasticity. The values hold only for the printed form and its copies under the host's symmetry. Any form on an unlike site or along an unlike bond wasn't strained, though it can lie close in energy and have slopes of the other sign.", "notes": ["By the search it can also take the charge +3, +5 and +7, at which it wasn't strained."], "host_crystal": {"space_group": "C2/m", "a_b_c_Å": {"HSE06": [12.279, 3.042, 5.808], "DD-r²SCAN": [12.163, 3.017, 5.77], "r²SCAN": [12.256, 3.04, 5.809]}, "β_in_HSE06_degrees": 103.8, "volume_per_atom_Å3": {"HSE06": 10.53, "DD-r²SCAN": 10.28, "r²SCAN": 10.51}, "bulk_modulus_GPa": {"HSE06": 181, "DD-r²SCAN": 197, "r²SCAN": 181}, "elastic_constants_in_HSE06_GPa": {"C11": 246, "C12": 127, "C13": 135, "C15": -19, "C22": 357, "C23": 81, "C25": 14, "C33": 358, "C35": 8, "C44": 52, "C46": 18, "C55": 76, "C66": 99}, "band_gap_eV": {"HSE06": 4.19, "DD-r²SCAN": 5.74, "r²SCAN": 3.02}, "gap_under_pressure_meV_per_GPa": {"HSE06": 46.3, "DD-r²SCAN": 44.7, "r²SCAN": 45.0, "G₀W₀": 53.8}, "dipole_to_add_per_unit_charge_for_the_conduction_band_in_HSE06_eV": [8.4, 7.8, 9.0, 0.0, -0.6, 0.0]}, "states": [{"charge": 1, "net_spin_μB": 0, "structure_in_HSE06": {"point_group_within_0.1_Å": "m", "in_words": "One S has 4 Ga at 2.25 to 2.32 Å, and lies 0.27 Å from a site of O, which in the perfect crystal has 3 neighbours at a mean 1.91 Å. One Ga lies between the sites, with 4 O at 1.85 to 2.08 Å and 1 Ga at 2.23 Å. One Ga lies between the sites, with 3 O at 1.96 to 2.02 Å, 1 Ga at 2.23 Å and 1 S at 2.32 Å. A site of Ga, which in the perfect crystal has 6 neighbours at a mean 2.00 Å, is empty, with 6 O at 2.25 to 2.37 Å from its middle. The host's other largest moves are Ga by 0.57 Å, O by 0.42 Å, O by 0.39 Å and O by 0.39 Å.", "nearest_atoms_Å": ["Ga -1.50 0.00 1.29", "Ga 0.17 0.00 -0.18", "S 1.96 0.01 -1.66", "O -2.95 0.00 0.13", "O -0.13 -1.83 -0.81", "O -0.14 1.82 -0.82", "O -0.85 1.70 2.11", "O -0.84 -1.70 2.12", "O 1.48 0.00 1.36", "O -2.90 0.00 2.83", "Ga 3.02 0.01 0.33", "Ga 2.54 -1.67 -3.12", "Ga 2.54 1.68 -3.13"]}, "Bader_charges_and_volumes_in_HSE06": "S -1.04 e and 19.7 Å³; Ga +1.39 e and 9.7 Å³; Ga +1.32 e and 9.9 Å³; the perfect host's Ga +2.01 e and 7.7 Å³; the perfect host's O -1.34 e and 12.4 Å³", "elastic_dipole_eV": {"HSE06": [32.7, 36.3, 45.6, 0.0, 1.5, 0.0], "DD-r²SCAN": [34.4, 38.8, 48.4, 0.0, 1.3, 0.0], "r²SCAN": [32.5, 36.5, 45.6, 0.0, 1.4, 0.0]}, "relaxation_volume_Å3": {"HSE06": 33.1, "DD-r²SCAN": 32.1, "r²SCAN": 32.9}, "relaxation_volume_with_the_Fermi_level_at_the_conduction_band_Å3": {"HSE06": 40.5, "DD-r²SCAN": 39.2, "r²SCAN": 40.2}, "slopes_of_the_formation_energy": {"meV_per_%_of_biaxial_strain": {"(0 0 1)": {"HSE06": -415, "DD-r²SCAN": -430, "r²SCAN": -404}}, "meV_per_%_of_strain_under_uniaxial_stress": {"[1 0 0]": {"HSE06": -80, "DD-r²SCAN": -80, "r²SCAN": -73}}}}], "agreement_of_the_methods": "Each of the defect's volumes and slopes has 3 methods. Of the 4 that aren't close to zero, they agree on every sign, and their range is a median 5% of the largest size.", "series_in_HSE06": {"hydrostatic_pressure": {"volume_change_%": [-1.5, 0.0, 1.5], "pressure_GPa": [2.8, 0.0, -2.63], "band_gap_eV": [4.316, 4.19, 4.065], "charge_+1": {"change_in_formation_energy_meV": [565, 0, -554], "the_same_at_the_conduction_band_meV": [691, 0, -679], "mean_distance_from_S_to_its_4_nearest_Ga_Å": [2.282, 2.294, 2.305], "mean_distance_from_Ga_to_its_4_nearest_O_Å": [1.976, 1.981, 1.986], "mean_distance_from_Ga_to_its_3_nearest_O_Å": [1.972, 1.978, 1.983]}}, "biaxial_strain_on_(0 0 1)": {"strain_%": [-2.0, -1.0, 0.0, 1.0, 2.0], "stress_GPa": [-7.17, -3.62, 0.0, 3.62, 7.17], "volume_change_per_unit_strain": 1.39, "band_gap_eV": [4.386, 4.293, 4.19, 4.038, 3.861], "rise_of_the_valence_top_beyond_its_mean_slope_meV": [-2, -1, 0, 41, 98], "charge_+1": {"change_in_formation_energy_meV": [811, 410, 0, -379, -755], "the_same_at_the_conduction_band_meV": [1007, 513, 0, -531, -1085], "mean_distance_from_S_to_its_4_nearest_Ga_Å": [2.293, 2.293, 2.294, 2.296, 2.301], "mean_distance_from_Ga_to_its_4_nearest_O_Å": [1.964, 1.973, 1.981, 1.99, 2.0], "mean_distance_from_Ga_to_its_3_nearest_O_Å": [1.963, 1.971, 1.978, 1.983, 1.987]}}, "uniaxial_stress_along_[1 0 0]": {"strain_%": [-1.0, 0.0, 1.0], "stress_GPa": [-1.6, 0.0, 1.59], "volume_change_per_unit_strain": 0.39, "band_gap_eV": [4.221, 4.19, 4.157], "charge_+1": {"change_in_formation_energy_meV": [76, 0, -80], "the_same_at_the_conduction_band_meV": [107, 0, -113], "mean_distance_from_S_to_its_4_nearest_Ga_Å": [2.297, 2.294, 2.291], "mean_distance_from_Ga_to_its_4_nearest_O_Å": [1.978, 1.981, 1.985], "mean_distance_from_Ga_to_its_3_nearest_O_Å": [1.979, 1.978, 1.976]}}}, "run_times": ["HSE06 relaxation and search for lower states of the perfect supercell, in the DFT code (170 atoms): 29 s on one H200.", "HSE06 relaxation and search for lower states, in the DFT code (171 atoms): 37 s on one H100.", "HSE06 relaxations and searches for lower states under strain of the perfect supercell, in the DFT code, 2 runs (170 atoms): 53 to 57 s each on one H200.", "HSE06 relaxations and searches for lower states under strain of the perfect supercell, in the DFT code (170 atoms): 91 s on one H100.", "HSE06 relaxations and searches for lower states under strain, in the DFT code (171 atoms): 198 s on one H100.", "DD-r²SCAN relaxation and search for lower states of the perfect supercell, in the DFT code (170 atoms): 42 s on one H200.", "DD-r²SCAN relaxation and search for lower states, in the DFT code (171 atoms): 44 s on one H100.", "r²SCAN relaxation and search for lower states of the perfect supercell, in the DFT code (170 atoms): 139 s on 8 vCPUs (AMD EPYC).", "r²SCAN relaxation and search for lower states, in the DFT code (171 atoms): 214 s on 8 vCPUs (AMD EPYC 9755)."]}